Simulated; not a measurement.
{"formula": "Ba3Al4", "space_group": "Immm", "property": "magnetic ground state among collinear orders", "method": {"name": "r²SCAN", "program": "dft", "known_error": "On metals with no moment on V to Ni or in an f shell in our tests, it told rightly whether a magnet has a net moment or is an antiferromagnet in 4 of 7, gave moments to 7 of 18 that have no magnetic order, and made weak magnets' moments several times too large. Its competing phases and elements may have used any of our builds. Put on one zero, their energies agreed within 0.13 meV per atom in nine of ten, but about one magnetic run in fifty ended in another state."}, "notes": ["The moments are spins alone, and a site's is that within a sphere whose radius is about 0.4 of its atom's shortest bond.", "A label such as Ba2 counts that element's sites, in the structure's order.", "The polarisation is averaged over about 0.1 eV."], "caution": "Some of these results are doubtful; see the notes after them.", "values": {"magnetic_order": "ferromagnetic", "kind_of_order_is_decided_in_this_method": false, "net_moment_μB_per_formula_unit": 0.71, "magnetisation_T": 0.033, "site_moments_μB": {"Ba2": 0.04, "Al2": 0.05}, "spin_polarisation_at_fermi_level_percent": 3, "list_of_orders": [{"order": "parallel spins", "energy_meV_per_magnetic_atom": 0}, {"order": "no moments", "energy_meV_per_magnetic_atom": 2.3}]}, "structure": {"cell": {"a": 4.612, "b": 5.226, "c": 20.702}, "sites": [["Ba", "2a", 0, 0, 0], ["Ba", "4j", 0.5, 0, 0.1828], ["Al", "4i", 0, 0, 0.4352], ["Al", "4j", 0.5, 0, 0.3719]], "relaxed_in": "r²SCAN", "starting_structure": "a guess, made by putting other elements into a known structure and scaling its cell"}, "ground_state": {"method": "r²SCAN", "program": "dft", "energy_above_hull_meV_per_atom": 78}, "notes_on_the_results": {"notes": ["By their coarse meshes of k-points, the list's energies can be several meV off.", "The magnetic order is undecided, since no order with opposed spins was tried. The values are for parallel spins. DFT often gives a metal weak moments that the real one lacks, so this one's may not be real.", "This is the lowest state found from two collinear starts. The list's distances and energies, per magnetic atom, are from rougher runs with fewer k-points, on the structure relaxed from parallel spins. With the two compared states relaxed and with the full k-points, the best other state lies 2.7 meV per magnetic atom higher. Most of the moment lies outside the spheres of the atoms that count as magnetic, so these energies aren't couplings between those atoms' spins. The atoms that count as magnetic here are 2/3 of the Ba and half of the Al."]}}